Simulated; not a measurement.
{"property": "how strain changes a point defect's energies", "host": "wurtzite AlN", "formula": "AlN", "defect": "Ge on a site of N", "symbol": "Ge_N", "method": "Plane-wave PAW DFT, in a supercell of 300 sites with one k-point at Γ, Gaussian smearing of 0.01 eV and no symmetry, at 0 K and without vibrations, dispersion or spin–orbit coupling. Each charge starts from its own lowest site, structure and spin, which a search of many sites, rebonded shapes and random moves had found in r²SCAN and HSE06, without strain. HSE06 relaxed the atoms to 0.005 eV/Å without strain, and to 0.01 at each strain of the series. DD-r²SCAN and r²SCAN each moved the atoms again, without strain. Each method has its own lattice and elastic constants, and its cutoff's middle is 510 eV in HSE06, 570 eV in DD-r²SCAN and 570 eV in r²SCAN. DD-r²SCAN is a dielectric-dependent global hybrid on r²SCAN, whose 23.6% of exact exchange is the inverse of r²SCAN's optical permittivity. G₀W₀ gives only the slope of the host's gap, on r²SCAN's orbitals and lattice and among 6×6×2 k-points, and warned that its gap or screening isn't converged. Each relaxed cell was searched for lower electronic states, with an open shell's net spin held. A strained one starts from the unstrained structure and magnetic order, so another form may come lower under strain. Dipoles come from the stress less the perfect supercell's, averaged over the defect's own symmetry. Charged formation energies have Kumagai and Oba's correction, with r²SCAN's static permittivity and its slope in the strain. Their dipoles take the band edge's own slope, in place of the program's estimated offset.", "known_error": "Against measurements, and as a share of their mean size, HSE06 missed the volumes of 12 dopants in Si, Ge, GaAs and diamond by 20% on average, the pressure shifts of 16 levels in Si, Ge, GaAs and InP by 19%, and the traceless dipoles of 6 defects in Si and diamond by 26%, with every clear sign right. Most of those levels' shifts are largely the band's own. No other host was checked, and so no oxide or nitride.", "definitions": "Strain and stress are positive in tension. The conventional cell's a lies along x and its b in the plane of x and y, and tensors are listed as xx, yy, zz, yz, xz and xy. The elastic dipole is minus the formation energy's slope in the strain, with the atoms' chemical potentials fixed. The relaxation volume is that energy's slope in the pressure, where 1 Å³ is 6.24 meV/GPa. It's the crystal's change of volume at a fixed number of sites. An atom's listed neighbours are only its nearest, and may leave out bonds that are over about a tenth longer. A charged defect's values depend on where its electrons go, and have the Fermi level tied to the valence band's top unless they name the conduction band. Where a strain splits either edge, dipoles and slopes take its mean, while the series takes the highest valence state and the lowest conduction one. Under biaxial strain the crystal is a film on the named plane with a free face, and under uniaxial stress a bar along the named direction with free sides, both by linear elasticity. Slopes are for the printed orientation under each equivalent plane or direction. The series takes at each sign the one that lowers the energy most, as if the defect could turn. Each charge is oriented and turned by itself, so the difference of two charges' printed slopes needn't be a level's. The values hold only for the printed form and its copies under the host's symmetry. Any form on an unlike site or along an unlike bond (basal instead of along c, or the reverse) wasn't strained, though it can lie close in energy and have slopes of the other sign.", "notes": ["By the search it can also take the charge +2 and +5, at which it wasn't strained.", "At a biaxial strain of -1% in HSE06, the charge +1 may have changed its form, as its energy is 22 meV lower than the stresses account for."], "host_crystal": {"space_group": "P6_3mc", "a_b_c_Å": {"HSE06": [3.105, 3.105, 4.968], "DD-r²SCAN": [3.094, 3.094, 4.951], "r²SCAN": [3.107, 3.107, 4.979]}, "volume_per_atom_Å3": {"HSE06": 10.37, "DD-r²SCAN": 10.26, "r²SCAN": 10.41}, "bulk_modulus_GPa": {"HSE06": 212, "DD-r²SCAN": 220, "r²SCAN": 210}, "elastic_constants_in_HSE06_GPa": {"C11": 406, "C12": 140, "C13": 110, "C33": 381, "C44": 123, "C66": 133}, "band_gap_eV": {"HSE06": 5.62, "DD-r²SCAN": 6.79, "r²SCAN": 4.91}, "gap_under_pressure_meV_per_GPa": {"HSE06": 43.7, "DD-r²SCAN": 43.8, "r²SCAN": 42.1, "G₀W₀": 47.5}, "dipole_to_add_per_unit_charge_for_the_conduction_band_in_HSE06_eV": [12.2, 12.2, 4.4, 0.0, 0.0, 0.0]}, "states": [{"charge": 1, "net_spin_μB": 2, "structure_in_HSE06": {"point_group_within_0.04_Å": "m", "in_words": "One Ge has 4 Al at 2.28 to 2.42 Å, and lies 0.17 Å from a site of N, which in the perfect crystal has 4 neighbours at a mean 1.89 Å. The host's other largest moves are Al by 0.69 Å, Al by 0.37 Å, Al by 0.37 Å and Al by 0.37 Å. The largest moments, in μB, are 0.84 on Ge, 0.12 on Al, 0.12 on Al and 0.11 on Al.", "nearest_atoms_Å": ["Ge 0.00 0.00 0.00", "Al 0.00 -2.12 0.83", "Al 1.81 1.15 0.89", "Al -1.81 1.16 0.89", "Al 0.00 0.00 -2.42"]}, "Bader_charges_and_volumes_in_HSE06": "Ge -1.58 e and 25.4 Å³; the perfect host's Al +2.48 e and 3.7 Å³; the perfect host's N -2.48 e and 17.0 Å³", "elastic_dipole_eV": {"HSE06": [17.7, 25.3, 24.3, 1.3, 0.0, 0.0], "DD-r²SCAN": [18.4, 26.3, 24.7, 1.1, 0.0, 0.0], "r²SCAN": [17.8, 25.1, 24.6, 1.7, 0.0, 0.0]}, "relaxation_volume_Å3": {"HSE06": 17.1, "DD-r²SCAN": 16.9, "r²SCAN": 17.3}, "relaxation_volume_with_the_Fermi_level_at_the_conduction_band_Å3": {"HSE06": 24.1, "DD-r²SCAN": 23.9, "r²SCAN": 24.0}, "slopes_of_the_formation_energy": {"meV_per_%_of_biaxial_strain": {"(0 0 1)": {"HSE06": -290, "DD-r²SCAN": -307, "r²SCAN": -292}}, "meV_per_%_of_strain_under_uniaxial_stress": {"[1 0 0]": {"HSE06": -54, "DD-r²SCAN": -59, "r²SCAN": -57}, "[1 1 0], [0 1 0]": {"HSE06": -127, "DD-r²SCAN": -135, "r²SCAN": -128}}}}, {"charge": 0, "net_spin_μB": 1, "structure_in_HSE06": {"point_group_within_0.04_Å": "m", "in_words": "One Ge has 4 Al at 2.25 to 2.28 Å, and lies on a site of N, which in the perfect crystal has 4 neighbours at a mean 1.89 Å. The host's other largest moves are Al by 0.48 Å, Al by 0.35 Å, Al by 0.34 Å and Al by 0.34 Å. The largest moments, in μB, are 0.42 on Ge and 0.10 on Al.", "nearest_atoms_Å": ["Ge 0.00 0.00 0.00", "Al -0.08 -2.10 0.81", "Al 1.78 1.12 0.81", "Al 0.03 -0.01 -2.27", "Al -1.82 1.06 0.87"]}, "Bader_charges_and_volumes_in_HSE06": "Ge -2.17 e and 26.7 Å³", "elastic_dipole_eV": {"HSE06": [22.4, 25.5, 25.2, 0.8, -1.4, 2.7], "DD-r²SCAN": [23.0, 26.4, 26.1, 0.7, -1.2, 2.9], "r²SCAN": [22.5, 25.6, 24.7, 0.9, -1.6, 2.7]}, "relaxation_volume_Å3": {"HSE06": 18.5, "DD-r²SCAN": 18.3, "r²SCAN": 18.6}, "slopes_of_the_formation_energy": {"meV_per_%_of_biaxial_strain": {"(0 0 1)": {"HSE06": -334, "DD-r²SCAN": -347, "r²SCAN": -344}}, "meV_per_%_of_strain_under_uniaxial_stress": {"[1 0 0], [0 1 0]": {"HSE06": -98, "DD-r²SCAN": -102, "r²SCAN": -103}, "[1 1 0]": {"HSE06": -159, "DD-r²SCAN": -167, "r²SCAN": -162}}}}, {"charge": -1, "net_spin_μB": 0, "structure_in_HSE06": {"point_group_within_0.1_Å": "3m", "in_words": "One Ge has 4 Al at 2.20 to 2.24 Å, and lies on a site of N, which in the perfect crystal has 4 neighbours at a mean 1.89 Å. The host's other largest moves are Al by 0.35 Å, Al by 0.31 Å, Al by 0.31 Å and Al by 0.31 Å.", "nearest_atoms_Å": ["Ge 0.00 0.00 0.00", "Al 0.00 -2.08 0.71", "Al 1.81 1.04 0.71", "Al -1.81 1.04 0.71", "Al 0.00 0.00 -2.24"]}, "Bader_charges_and_volumes_in_HSE06": "Ge -2.76 e and 28.1 Å³", "elastic_dipole_eV": {"HSE06": [31.1, 31.1, 19.0, 0.0, 0.0, 0.0], "DD-r²SCAN": [32.2, 32.2, 19.4, 0.0, 0.0, 0.0], "r²SCAN": [31.0, 31.0, 18.2, 0.0, 0.0, 0.0]}, "relaxation_volume_Å3": {"HSE06": 20.1, "DD-r²SCAN": 19.9, "r²SCAN": 20.0}, "relaxation_volume_with_the_Fermi_level_at_the_conduction_band_Å3": {"HSE06": 13.1, "DD-r²SCAN": 12.9, "r²SCAN": 13.3}, "slopes_of_the_formation_energy": {"meV_per_%_of_biaxial_strain": {"(0 0 1)": {"HSE06": -512, "DD-r²SCAN": -535, "r²SCAN": -519}}, "meV_per_%_of_strain_under_uniaxial_stress": {"[1 0 0], [1 1 0], [0 1 0]": {"HSE06": -182, "DD-r²SCAN": -191, "r²SCAN": -185}}}}], "levels": [{"transition": "(+1/0)", "above_the_valence_band_eV": {"HSE06": 2.33, "DD-r²SCAN": 2.85, "r²SCAN": 1.8}, "growth_of_its_distance_from_the_valence_band_meV_per_GPa": {"HSE06": 9, "DD-r²SCAN": 9, "r²SCAN": 8}, "growth_of_its_distance_from_the_conduction_band_meV_per_GPa": {"HSE06": 35, "DD-r²SCAN": 35, "r²SCAN": 34}}, {"transition": "(0/-1)", "above_the_valence_band_eV": {"HSE06": 2.93, "DD-r²SCAN": 3.48, "r²SCAN": 2.43}, "growth_of_its_distance_from_the_valence_band_meV_per_GPa": {"HSE06": 10, "DD-r²SCAN": 10, "r²SCAN": 9}, "growth_of_its_distance_from_the_conduction_band_meV_per_GPa": {"HSE06": 34, "DD-r²SCAN": 34, "r²SCAN": 33}}], "agreement_of_the_methods": "Each of the defect's volumes and slopes has 3 methods. Of the 17 that aren't close to zero, they agree on every sign, and their range is a median 4% of the largest size. They agree on the order of the charges' volumes.", "series_in_HSE06": {"hydrostatic_pressure": {"volume_change_%": [-1.5, 0.0, 1.5], "pressure_GPa": [3.27, 0.0, -3.08], "band_gap_eV": [5.761, 5.623, 5.485], "charge_+1": {"change_in_formation_energy_meV": [342, 0, -335], "the_same_at_the_conduction_band_meV": [480, 0, -472], "mean_distance_from_Ge_to_its_4_nearest_Al_Å": [2.325, 2.335, 2.346]}, "charge_0": {"change_in_formation_energy_meV": [370, 0, -363], "mean_distance_from_Ge_to_its_4_nearest_Al_Å": [2.253, 2.262, 2.271]}, "charge_-1": {"change_in_formation_energy_meV": [400, 0, -395], "mean_distance_from_Ge_to_its_4_nearest_Al_Å": [2.202, 2.211, 2.219]}, "(+1/0)_above_the_valence_band_eV": [2.36, 2.332, 2.303], "(0/-1)_above_the_valence_band_eV": [2.962, 2.932, 2.9]}, "biaxial_strain_on_(0 0 1)": {"strain_%": [-2.0, -1.0, 0.0, 1.0, 2.0], "stress_GPa": [-10.51, -5.05, 0.0, 4.65, 8.92], "volume_change_per_unit_strain": 1.42, "band_gap_eV": [6.014, 5.84, 5.623, 5.405, 5.189], "rise_of_the_valence_top_beyond_its_mean_slope_meV": [28, -2, 0, -4, -15], "charge_+1": {"change_in_formation_energy_meV": [350, 193, 0, -296, -600], "the_same_at_the_conduction_band_meV": [741, 410, 0, -514, -1034], "mean_distance_from_Ge_to_its_4_nearest_Al_Å": [2.308, 2.32, 2.335, 2.348, 2.36]}, "charge_0": {"change_in_formation_energy_meV": [627, 321, 0, -392, -828], "mean_distance_from_Ge_to_its_4_nearest_Al_Å": [2.243, 2.252, 2.262, 2.279, 2.291]}, "charge_-1": {"change_in_formation_energy_meV": [983, 511, 0, -510, -1016], "mean_distance_from_Ge_to_its_4_nearest_Al_Å": [2.192, 2.201, 2.211, 2.221, 2.233]}, "(+1/0)_above_the_valence_band_eV": [2.61, 2.46, 2.332, 2.237, 2.105], "(0/-1)_above_the_valence_band_eV": [3.287, 3.122, 2.932, 2.813, 2.743]}, "uniaxial_stress_along_[1 0 0]_unless_another_is_named": {"strain_%": [-1.0, 0.0, 1.0], "stress_GPa": [-3.53, 0.0, 3.35], "volume_change_per_unit_strain": 0.51, "band_gap_eV": [5.698, 5.623, 5.544], "charge_+1": {"direction": ["[1 0 0]", null, "[1 1 0]"], "change_in_formation_energy_meV": [49, 0, -142], "the_same_at_the_conduction_band_meV": [124, 0, -220], "mean_distance_from_Ge_to_its_4_nearest_Al_Å": [2.331, 2.335, 2.341]}, "charge_0": {"direction": ["[1 0 0]", null, "[1 1 0]"], "change_in_formation_energy_meV": [60, 0, -161], "mean_distance_from_Ge_to_its_4_nearest_Al_Å": [2.259, 2.262, 2.266]}, "charge_-1": {"change_in_formation_energy_meV": [178, 0, -186], "mean_distance_from_Ge_to_its_4_nearest_Al_Å": [2.207, 2.211, 2.215]}, "(+1/0)_above_the_valence_band_eV": [2.343, 2.332, 2.313], "(0/-1)_above_the_valence_band_eV": [3.049, 2.932, 2.907]}}, "run_times": ["HSE06 relaxation and search for lower states of the perfect supercell, in the DFT code (300 atoms): 30 s on one H100.", "HSE06 relaxation and search for lower states, in the DFT code, 5 runs (300 atoms): 36 to 54 s each on one H200.", "HSE06 relaxations and searches for lower states under strain of the perfect supercell, in the DFT code, 4 runs (300 atoms): 50 to 97 s each on one H200.", "HSE06 relaxations and searches for lower states under strain, in the DFT code, 3 runs (300 atoms): 179 to 272 s each on one H200.", "DD-r²SCAN relaxation and search for lower states of the perfect supercell, in the DFT code (300 atoms): 43 s on one H200.", "DD-r²SCAN relaxation and search for lower states, in the DFT code, 3 runs (300 atoms): 48 to 66 s each on one H200.", "r²SCAN relaxation and search for lower states of the perfect supercell, in the DFT code (300 atoms): 66 s on 16 vCPUs (AMD EPYC).", "r²SCAN relaxation and search for lower states, in the DFT code, 3 runs (300 atoms): 118 to 220 s each on 16 vCPUs (AMD EPYC)."]}